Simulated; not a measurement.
{"formula": "Ru2Sb2O7", "space_group": "Fd-3m", "property": "effective masses", "method": {"name": "r²SCAN without spin–orbit coupling or phonons, as the bare bands' conductivity masses, averaged over each edge's carriers at 300 K", "program": "The DFT code and BoltzTraP2 26.3.1"}, "notes": ["The distance to the next band is the least at one k-point, among the states within 0.1 eV of the edge.", "Spin–orbit coupling on its heavy atoms can change the masses markedly.", "Coordinates of k are in the reciprocal axes of the conventional cell."], "caution": "Some of these results are doubtful; see the notes after them.", "structure": {"origin_choice": 2, "cell": {"a": 10.075}, "sites": [["Ru", "16c", 0, 0, 0], ["Sb", "16d", 0.5, 0.5, 0.5], ["O", "8b", 0.375, 0.375, 0.375], ["O", "48f", 0.3368, 0.125, 0.125]], "relaxed_in": "r²SCAN", "starting_structure": "a guess, made by putting other elements into another crystal's structure, and relaxing or resizing it with learned potentials"}, "values": {"electron_mass_mₑ": 3.6, "electron_density_of_states_mass_mₑ": 5.4, "effective_density_of_conduction_states_at_300_K_per_cm3": 3.2e+20, "conduction_bottom_at": "Γ", "distance_to_the_next_conduction_band_eV": 0.06, "hole_mass_mₑ": 2.6, "hole_density_of_states_mass_mₑ": 10, "effective_density_of_valence_states_at_300_K_per_cm3": 8.3e+20, "valence_top_at": "near k = (0.78, 0, 0)", "distance_to_the_next_valence_band_eV": 0.0}, "ground_state": {"method": "r²SCAN", "program": "dft", "energy_above_hull_meV_per_atom": 147, "magnetic_order": "none"}, "notes_on_the_results": {"notes": ["Two bands meet at the valence top, to within 5 meV.", "HSE06 puts the valence top at X, so the holes' masses may differ from these.", "The remaining notes are on the crystal's structure and ground state.", "In r²SCAN, a gap as narrow as this crystal's is often half the real one, or less."], "on_the_method": {"known_error": "We have no test on bands as narrow as its electrons', whose masses depend strongly on the functional, and whose real carriers often hop as small polarons."}}, "run_times": {"this_property": ["r²SCAN single point with band energies (22 atoms, 5×5×5 k-mesh, bands at 16 k-points): 14 s on 4 vCPUs (AMD EPYC).", "r²SCAN single point with band energies, 5 runs (22 atoms, 5×5×5 k-mesh): from 13 s (bands at 121 k-points) to 27 s (bands at 320 k-points) on 16 vCPUs (AMD EPYC), summing to 95 s.", "BoltzTraP2, band interpolation and Boltzmann transport (22 atoms, 11 bands, 437 irreducible k-points): 14 s on 4 vCPUs (AMD EPYC).", "Together these used 27 vCPU-minutes."]}}